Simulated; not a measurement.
{"formula": "SrLa2IrO6", "space_group": "P2_1/c", "property": "orbital make-up of the electronic states", "method": {"name": "r²SCAN, with Löwdin's projections of the states", "program": "our DFT code", "known_error": "In our tests on 61 crystals, our DFT code and VASP agreed within 0.05 eV on a centre and 1 point on a share nine times in ten, but another choice of orbitals often changes a share by 10 to 60% of itself, and typically moves a centre by 0.1 eV, or by 0.3 for an early metal's d and 0.7 for a metal's p."}, "notes": ["Our DFT code projects the states on free atoms' orbitals, made orthogonal by Löwdin's method, and our own script averages over energy, so counts and shares are approximate.", "A shell's centre is the mean energy of the middle 80% of its filled states, over all its element's atoms, and its marks are the means around their 10% and 90% points. Its count includes its share of the bonds, so a formally empty shell has one too.", "What a shell has below the lowest energy that is counted, as in the 2s bands of N, O and F, is left out, so its count can be short.", "Energies are from the valence-band top, and states are counted down to −12 eV. A shell may have gaps between its marks, so its centre is a mean and needn't be a level. Weight in a distant band can pull a mark far out, and the centre too.", "The shares of the highest filled and the lowest empty state are means over any states that are degenerate with them. Those within 0.3 eV can differ, since a flatter band nearby can outweigh that state.", "The rest of the states lies in shells that aren't named, such as most elements' outer s, or in no orbital, as between the atoms. Most metals' empty p shells aren't projected on, so their neighbours' counts and shares take in part of that weight.", "The empty d shell of Sr is projected on for the shares, and not for the counts.", "The d shells of Sr and La are wide enough to take in part of the neighbours' states, so their weight in the filled states can be too high.", "The f shell of La is empty in the free atom, so its count is mixed in from other states, and its weight in the filled states depends much on the projection.", "These states are calculated without spin–orbit coupling, which would split Ir 5d, and could mix or swap the make-up of the band edges.", "The remaining notes are on the crystal's structure and ground state.", "The ground state's band edges weren't searched for again with spin–orbit coupling, so its gap with that may be too wide. The ground state's two gaps alone don't show whether spin–orbit coupling has inverted the bands.", "With spin–orbit coupling a gap in r²SCAN is usually too narrow, unless the bands are inverted, so it needn't be nearer the real one than the gap without.", "The magnetic orders were compared without spin–orbit coupling, which is strong on Ir, and can change which is lowest.", "r²SCAN can choose the wrong magnetic order, or give one to a crystal that really has none."], "caution": "The crystal's structure or ground state is in some doubt; see the notes after the results.", "values": {"filled_shells": {"La 5d": {"electrons_per_atom": 1.2, "centre_eV": -3.98, "lower_mark_eV": -5.8, "upper_mark_eV": -1.8}, "La 4f": {"electrons_per_atom": 0.2, "centre_eV": -2.96, "lower_mark_eV": -5.1, "upper_mark_eV": -0.7}, "Ir 5d": {"electrons_per_atom": 6.7, "centre_eV": -3.36, "lower_mark_eV": -6.0, "upper_mark_eV": -0.2}, "O 2p": {"electrons_per_atom": 4.9, "centre_eV": -3.61, "lower_mark_eV": -5.8, "upper_mark_eV": -1.9}}, "shares_within_0.3_eV_of_the_valence_band_top_percent": {"Ir 5d": 58, "O 2p": 34, "La 5d": 3, "La 4f": 2, "Sr 4d": 1, "the rest": 2}, "shares_within_0.3_eV_of_the_conduction_band_bottom_percent": {"Ir 5d": 64, "O 2p": 27, "La 5d": 4, "Sr 4d": 2, "La 4f": 1, "the rest": 2}, "shares_of_the_highest_filled_state_percent": {"Ir 5d": 58, "O 2p": 37, "La 5d": 2, "La 4f": 1, "the rest": 3}, "shares_of_the_lowest_empty_state_percent": {"Ir 5d": 64, "O 2p": 25, "La 5d": 5, "Sr 4d": 3, "La 4f": 2, "the rest": 2}}, "structure": {"cell": {"a": 5.729, "b": 6.09, "c": 10.166, "beta": 124.54}, "sites": [["La", "4e", 0.2287, 0.0588, 0.7445], ["Sr", "2a", 0, 0, 0], ["Ir", "2d", 0.5, 0, 0.5], ["O", "4e", 0.1578, 0.1684, 0.4495], ["O", "4e", 0.2657, 0.7224, 0.4259], ["O", "4e", 0.4006, 0.0655, 0.2737]], "relaxed_in": "r²SCAN", "starting_structure": "a guess, made by putting other elements into a known structure and scaling its cell"}, "ground_state": {"method": "r²SCAN", "program": "our DFT code", "energy_above_hull_meV_per_atom": 75, "magnetic_order": "antiferromagnetic"}, "notes_on_the_results": {"notes": ["The remaining notes are on the crystal's structure and ground state.", "Without a U, the gap in r²SCAN of a compound with moments on an open d shell can be several times too narrow.", "Spin–orbit coupling takes the ground state's largest spin moment from 0.49 to 0.26 μB."]}, "run_times": {"this_property": ["Our DFT code, r²SCAN single point with density of states, 2 runs (40 atoms, 45 k-points, 324-point k-mesh for the density of states, spin-polarised): 5.8 to 6.4 min each on 16 vCPUs (AMD EPYC).", "Of these, the runs added for the analysis of the shells (methods run: r²SCAN) used 1.7 vCPU-hours.", "Of these, the runs added for the analysis of the band edges (methods run: r²SCAN) used 94 vCPU-minutes.", "A calculation may also rest on runs that weren't added for it."]}}